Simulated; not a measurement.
{"film": "amorphous In–Ga–Zn oxide (In:Ga:Zn = 10:1:1)", "defect": "one F in place of an O", "series": "F atoms in place of O in amorphous In–Ga–Zn oxide (In:Ga:Zn = 10:1:1), from site to site", "method": "Plane-wave PAW DFT in our DFT code, at the one k-point (¼, ¼, ¼) and at the film's own fixed lattice. r²SCAN found the structures, with the middle of a smooth cutoff at 330 eV in the searches and then at 540 eV. HSE06, DD-PBE0 and HISS are single points at those structures, at 510 eV. DD-PBE0 has 1/ε∞ = 0.25 of exact exchange, by the film's calculated ε∞, and HISS is a double range-separated hybrid. An even number of electrons was relaxed without spin, and then tested for a lower magnetic state in r²SCAN, but not in the hybrids. \"HSE06, relaxed\" is no single point, but has each structure converged again in HSE06. At each charge DFT relaxed starting structures about the site. Where a first round of those gave a form of the wanted sort, with an even number of electrons, a learned potential proposed more. The lowest form of that sort was taken, which needn't be the lowest in the cell. Where hops were searched, it then settled, step by step, into any lower minimum that it reaches with its charge kept, either over less than 0.2 eV or, if that minimum is no hop away, by a way no higher than its lowest hop. The film wasn't annealed about it. At +1 it's the ion F⁻ at the chosen O's site, or within 2.5 Å of it. At −1, r²SCAN searched for a form that traps two further electrons on metals, of which one lies within 4.2 Å of that site or of the ion. Where there is none, or the level (+1/−1) lies over the conduction edge, it's a shallow donor as far as this search shows, and any such trap is at most metastable. Its starts had the ion at or beside its site, so that form and level are for an ion that has had no time to diffuse away. Parting into a neutral vacancy and a distant ion is often lower, and is estimated apart, where both were calculated. That adds the vacancy's formation energy to that of the added ion that is its cell's lowest in r²SCAN, with no interaction or barrier. Charge 0 wasn't searched, since all three traps of one electron that we tested gave it to the band in a larger cell. A hop moves the defect by over 1.5 Å, or changes which anions are bonded to each other. It keeps its charge all the way, and in r²SCAN has a barrier back of at least 0.15 eV. Ways on which the charge leaves for a band weren't aimed at, and don't count. A move of under 2.5 Å counts only if the ion both loses a metal and gains one. Changing places with an O was hardly searched. A hop may only cross the void that it's in, and leaving that can take several times as much, so the lowest doesn't show how mobile it is. Its hops were aimed at places between the film's atoms. Most leave its own site vacant, though an O may move in. Those by way of a second vacancy, which may be far lower, weren't searched. A hop's barrier is r²SCAN's highest saddle over the start, with no zero-point energy or correction for images. Where it has several, those within 0.1 eV of that one were tested too, and some lower ones, as where its prefactor is large. Its rate adds the waiting time over any of them that lengthens the wait by a quarter or more in some method. An untested one may still be the slowest. A rate is along that one way, and counts no time in any minimum but the start. A hop's end may fall further. A single hop may be undone, so these aren't the activation energies of diffusion. Climbing-image nudged elastic bands (NEBs) ran towards the likeliest neighbouring minima. A saddle was sought at each hump, and any that converged was relaxed down both sides, until saddles, or NEBs with no hump, joined the two ends, or a few rounds had run. The lowest hops found are given, with each sort of end in turn. Rates are from harmonic transition-state theory with quantum modes and no thermal expansion, times Skodje and Truhlar's tunnelling factor for a parabolic barrier. A prefactor is one saddle's rate divided by exp(−barrier/kT), so it includes the zero-point energy, which the barrier leaves out. Every method's rate has r²SCAN's prefactor, in which any other mode within 15 cm⁻¹ of zero counts as 15. The modes are the whole cell's, at the lower cutoff. Structures and charges are r²SCAN's. A way that was still unjoined after a few rounds of NEBs was dropped, unless those put it under every joined hop, in which case more were run. In, Ga and Zn count as bonded to O, F or N within 2.65, 2.35 and 2.5 Å, and to Cl within 0.35 more. Two anions are bonded within 2.1 Å, or 2.3 with Cl. A metal's count of O leaves out an added O₂. Its bond to O is broken or made if it passes that length by 0.15 Å on both sides.", "film's_making": "The film is modelled by 7 cubic, periodic and stoichiometric cells of 177 atoms, with no surface and no hydrogen of their own. A learned potential cooled each from a melt, at 30 K/ps from 1,900 to 700 K, at no pressure. Most compositions were cooled more slowly, but those like this one then tend to crystallise. 1 more of this film's cells was dropped for beginning to crystallise. r²SCAN relaxed the cells to zero pressure, though a cube keeps a shear stress of about 1 GPa, and aged them: it put a vacancy (neutral, and +2) or a proton at each O, or a hydride beside each metal atom, relaxed, undid that and relaxed again, and kept any form that was over 0.04 eV lower with no O–O or metal–metal bond. A wider search can still find lower ones. A sputtered or ALD film isn't made so, and its structure may differ.", "known_errors": "At 14 sites of seven such defects in two compositions, r²SCAN's search was repeated with about twice the starts and paths. Two, of F and Cl in an O's place, found lower starts and hadn't ended. Of the others' 14 lowest barriers, eight stayed within 0.05 eV, and six fell, by 3 to 23%, so a lower hop is often missed. Converged again in cells four times as large, in r²SCAN at the lower cutoff, 13 barriers moved by 0.06 eV (root mean square; 4% of their mean), and one of them by about 20%. Another, which moves 26 atoms, didn't converge there. At the same structures, 94 r²SCAN barriers, none of them O₂'s, differed in VASP by 0.05 eV (root mean square; 4% of their mean), and the oxide ion's by 9%. Against the RPA at the same structures, 131 barriers of F, Cl, N₂ and the oxide ion differed by 8% in r²SCAN, 4% in HSE06, 5% in DD-PBE0 and 14% in HISS (root mean squares, over their mean of 1.3 eV). These defects' prefactors weren't tested, and nor was the harmonic approximation.", "lab_check": "We know of no measured barrier or rate that is surely this defect's, so these values are unchecked.", "cell": {"atoms": "In60 Ga6 Zn6 O105", "side_Å": 13.31, "film's_density_g/cm³": 6.57}, "site": "cell 6, site 122 (Ga2Zn), an O that was chosen at random, apart from its cell's others", "charges": [{"charge": "+1", "start": {"it_is": "a fluoride ion", "its_anions": [{"atom": "F", "its_metals_(and_how_many_O_each_has)": "Ga at 1.87 Å (3 O), Zn at 2.14 Å (4 O)", "Bader_charge_e": -0.8}]}, "search": "36 relaxations at neighbouring places, 26 NEBs and 25 saddles, some of which may be the same", "hops": [{"hop": "F moves to another place", "its_move_Å": 3.46, "its_metals": {"kept": "none", "lost": "GaZn", "gained": "InGa"}, "from_its_site_at_the_start_and_the_end_Å": [0.6, 3.1], "an_O_ends_within_1_Å_of_where_it_was": false, "saddles_on_the_way": 3, "film's_change": {"furthest_move": "F by 3.46 Å", "move_over_0.5_Å": "1 F and 1 O", "bonds_broken": "1 In–O", "bonds_made": "1 Ga–O"}, "saddle": {"its_unstable_mode_moves_most": "F", "its_anions": [{"atom": "F", "its_metals_(and_how_many_O_each_has)": "Ga at 1.91 Å (4 O), In at 2.37 Å (6 O)", "Bader_charge_e": -0.82}], "atoms_within_3.5_Å_of_the_moving_F_xyz": "F 0.00 0.00 0.00; Ga -0.79 -0.80 1.54; In 0.27 0.99 -2.13; O 0.14 -2.32 0.76; O 1.56 1.77 -0.73; O -1.60 0.84 1.79; O 0.53 -1.40 -2.20; In 1.79 -1.95 -0.60; O -1.08 2.31 -1.04; In 2.31 1.29 1.18; O 2.98 -0.53 0.36; In -1.07 2.73 1.00; O 0.34 -1.00 3.10; O -2.34 -1.93 1.41; Ga -1.07 -2.22 -2.26; O 0.90 2.56 2.12", "imaginary_wavenumber_cm⁻¹": 85}, "end": {"it_is": "a fluoride ion", "its_anions": [{"atom": "F", "its_metals_(and_how_many_O_each_has)": "Ga at 1.90 Å (4 O), In at 2.16 Å (5 O)", "Bader_charge_e": -0.8}]}, "end_over_the_start_eV": {"r²SCAN": 1.53, "HSE06": 1.63, "DD-PBE0": 1.63, "HISS": 1.74, "HSE06, relaxed": 1.62}, "barrier_eV": {"r²SCAN": 1.74, "HSE06": 1.87, "DD-PBE0": 1.87, "HISS": 2.05, "HSE06, relaxed": 1.84}, "barrier's_range_across_methods": {"eV": 0.31, "percent_of_their_mean": 16}, "repeats": [{"method": "Exact exchange with RPA correlation in our DFT code, on r²SCAN's orbitals, with a screening cutoff of 200 eV and at the same k-point and structures. The program warns of so coarse a mesh, but in one InGaZnO₄ cell a 2×2×2 one moved a level and two barriers of vacancies or H by under 0.01 eV (about 1% of a barrier).", "barrier_eV": 1.84}], "zero-point_change_eV": -0.04, "rates": {"100 °C": {"prefactor_THz": 34.0, "log10_of_the_rate_per_second": {"r²SCAN": -10.0, "HSE06": -11.7, "DD-PBE0": -11.7, "HISS": -14.1, "HSE06, relaxed": -11.4}, "range_in_decades": 4.1}, "250 °C": {"prefactor_THz": 30.0, "log10_of_the_rate_per_second": {"r²SCAN": -3.3, "HSE06": -4.5, "DD-PBE0": -4.5, "HISS": -6.2, "HSE06, relaxed": -4.3}, "range_in_decades": 2.9}, "400 °C": {"prefactor_THz": 29.0, "log10_of_the_rate_per_second": {"r²SCAN": 0.4, "HSE06": -0.5, "DD-PBE0": -0.5, "HISS": -1.9, "HSE06, relaxed": -0.3}, "range_in_decades": 2.3}}}], "barriers_of_the_other_hops_that_were_found,_in_r²SCAN_at_the_lower_cutoff_eV": [2.13, 2.94, 2.95, 3.37, 3.71], "notes": ["While its hops were searched, it settled 0.23 eV under the first search's lowest form, in r²SCAN, and they start from there.", "r²SCAN's search also met a minimum 0.18 eV under the start, with the defect 2.9 Å away and 3 of the atoms moved by over 0.5 Å."]}], "note_on_the_runs": "A run of rough relaxations has up to four, with the time of all and the steps of the longest.", "run_times": ["rough r²SCAN relaxations of a search, in our DFT code, 10 runs (177 atoms): 486 to 1,699 s each on 4 vCPUs (AMD EPYC, AMD EPYC 9755, Intel Xeon).", "rough r²SCAN bands, with their saddles and descents, in our DFT code, 26 runs (177 atoms): 605 to 9,213 s each on 4 vCPUs (AMD EPYC, AMD EPYC 9755, Intel Xeon).", "r²SCAN saddle search and single point, in our DFT code (177 atoms): 799 s on 8 vCPUs (Intel Xeon).", "single points in HSE06, DD-PBE0, HISS, with the search for lower states, in our DFT code, 2 runs (177 atoms): 43 to 66 s each on one H100.", "HSE06 saddle search and single point, in our DFT code (177 atoms): 38 s on one H100.", "r²SCAN relaxation and single point, in our DFT code (177 atoms): 268 s on 8 vCPUs (Intel Xeon).", "HSE06 relaxation and single point, in our DFT code (177 atoms): 24 s on one H100.", "the whole cell's rough r²SCAN force constants, by finite differences, in our DFT code, 2 runs (177 atoms): 230 to 239 s each on one H100.", "single point with r²SCAN, then the RPA, in our DFT code, 2 runs (177 atoms): 348 to 351 s each on one H100."]}